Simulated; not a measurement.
{"material": "I4/mmm CsAuCl₃(100) on P-3m1 CaMg₂Sb₂(10-11)", "family": "junctions of semiconductors and insulators", "design": {"substrate": "CaMg2Sb2", "film": "CsAuCl3", "fit": 1}, "method": "Our DFT code. r²SCAN+rVV10 with PAW at 480 eV and a dipole correction, on two stoichiometric slabs that meet at one interface, in vacuum. A metal's slab is about 12 Å thick, and another's about 18 to 22 Å, or less in the densest crystals. The learned potential PET-MAD, with D3, thins the strained film, relaxes each slab's far face, and searches the placings of a few stored endings. It moves a magnetic metal, and some other magnets, only as a whole, and those thin as a usual metal does. For up to three pairs of endings, DFT then relaxes up to 6 Å on each side of the interface, with the rest of the film rigid, and the same atoms of each slab alone. The values are those of the pair with the highest work of separation less the cost of its two cuts, which is the potential's less what the bare slabs gain in DFT. Band edges are the unstrained bulk crystals' in HSE06, plus spin–orbit shifts from r²SCAN in VASP where an element is as heavy as Cu (in a magnet, only with Se, Br, Te or I). They are lined up by the atoms' potentials in each slab's middle, and followed to the interface along any field there. Where a metal's carriers enter r²SCAN's own bands, they are read just behind the relaxed atoms. The crystals were relaxed once beforehand in VASP's r²SCAN+rVV10, and PET-MAD ranked their faces.", "check_against_measurements": {"summary": "The valence offsets were compared with published measurements on 103 pairs, whatever face was measured, and the conduction offsets on 40, many of them derived from measured gaps. They were 0.91 and 0.93 eV off (root mean square). Half of the valence offsets were within 0.38 eV, but 19 missed by over 1 eV, and the worst by 3.9 eV. Sorted afterwards, those with a face that is said to be made neutral by a partly filled plane, or with a warning of a field, did no better than predicting no change, and those with a gap of over 6 eV were about 1.2 eV off. The work and the dipole are unchecked. About a fifth of the library was added after this comparison: most of its magnets, ordered alloys and semimetals, every crystal of over 24 atoms, and those with Pr, Nd or a noble gas.", "properties": {"valence offset": {"bar": "missed, with a mean error in a change of 0.92 eV, against a bar of 0.35 and 1.76 for predicting no change", "least_change_taken_as_resolved": "0.95 eV"}, "conduction offset": {"bar": "missed, with a mean error in a change of 0.70 eV, against a bar of 0.35 and 1.42 for predicting no change", "least_change_taken_as_resolved": "0.95 eV"}}}, "known_limit": "Our DFT code often warns that a k-mesh, which is shifted off Γ, lacks the crystal's symmetry. For 107 bulk crystals with that warning, the HSE06 gaps were within 0.1 eV of VASP's. Its effect on the slabs is untested.", "no_result": "In the learned potential PET-MAD the two crystals' atoms mix at once, so the search found no abrupt interface.", "run_times": ["HSE06 band edges of a bulk crystal in our DFT code, 2 runs (5 to 10 atoms): 7 to 12 s each on 16 vCPUs (AMD EPYC).", "r²SCAN+rVV10 potentials and edges of a bulk crystal in our DFT code, 2 runs (5 to 10 atoms): 6 to 8 s each on 16 vCPUs (AMD EPYC, Intel Xeon)."]}